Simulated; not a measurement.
{"material": "I4/mmm Ca₄Bi₂O(001) on I4/mmm Ba₂ZnN₂(001)", "family": "junctions of semiconductors and insulators", "design": {"substrate": "Ba2ZnN2", "film": "Ca4Bi2O", "fit": 1}, "method": "One abrupt interface between two stoichiometric slabs in vacuum, at 0 K, with the film strained to the substrate. Indices are on the axes of each space group's standard setting. Each crystal was relaxed beforehand in r²SCAN+rVV10 in VASP. The learned potential PET-MAD ranked its faces and endings, and with D3 chose the arrangement, and but for magnetic metals and some other magnets set the film's thinning and inner displacements and each slab's far face, which DFT holds as they are. r²SCAN+rVV10 in our DFT code (PAW, 480 eV, dipole correction) relaxed up to 6 Å on each side of the interface, and the same atoms of each slab alone, for up to three pairs of endings. The values are those of the pair with the highest work of separation less the cost of its two cuts, which is the potential's less what the bare slabs gain in DFT. Band edges are those of the unstrained bulk crystals in HSE06, plus any spin–orbit shift from r²SCAN in VASP, lined up by the atoms' potentials in each slab's middle, and followed to the interface along any field there.", "check_against_measurements": {"summary": "The valence offsets were compared with published measurements on 103 pairs, whatever face was measured, and the conduction offsets on 40, many of them derived from measured gaps. They were 0.91 and 0.93 eV off (root mean square). Half of the valence offsets were within 0.38 eV, but 19 missed by over 1 eV, and the worst by 3.9 eV. Sorted afterwards, those with a face that is said to be made neutral by a partly filled plane, or with a warning of a field, did no better than predicting no change, and those with a gap of over 6 eV were about 1.2 eV off. The work and the dipole are unchecked. About a fifth of the library was added after this comparison: most of its magnets, ordered alloys and semimetals, every crystal of over 24 atoms, and those with Pr, Nd or a noble gas.", "properties": {"valence offset": {"bar": "missed, with a mean error in a change of 0.92 eV, against a bar of 0.35 and 1.76 for predicting no change", "least_change_taken_as_resolved": "0.95 eV"}, "conduction offset": {"bar": "missed, with a mean error in a change of 0.70 eV, against a bar of 0.35 and 1.42 for predicting no change", "least_change_taken_as_resolved": "0.95 eV"}}}, "known_limit": "Our DFT code often warns that a k-mesh, which is shifted off Γ, lacks the crystal's symmetry. For 107 bulk crystals with that warning, the HSE06 gaps were within 0.1 eV of VASP's. Its effect on the slabs is untested.", "warnings": ["Nothing tests how far the two crystals would react in time, or whether this interface could be grown. Other faces, endings or oxygen contents can give very different values."], "caution": "Some of these results are doubtful; see the notes after them.", "substrate": {"formula": "Ba2ZnN2", "space_group": "I4/mmm", "lattice_lengths_A": [4.146, 4.146, 12.914], "face": "(001)", "cells_in_the_ending": 1, "outer_planes_before_relaxing": "BaN, Zn at 2.0 Å", "on_the_relaxed_bare_face": "each element's outermost atom lies at a depth of 0.0 Å for Ba, 0.3 Å for N and 2.1 Å for Zn", "hse06_gap_eV": 1.18, "r2scan_rvv10_gap_without_spin_orbit_coupling_eV": 0.67, "spin_orbit_coupling_included": true, "bare_ionisation_energy_eV": 1.7, "bare_electron_affinity_eV": 0.52}, "film": {"formula": "Ca4Bi2O", "space_group": "I4/mmm", "lattice_lengths_A": [4.722, 4.722, 16.466], "face": "(001)", "cells_in_the_ending": 1, "outer_planes_before_relaxing": "Ca, Bi at 0.4 Å, Ca₂O at 2.7 Å", "on_the_relaxed_bare_face": "each element's outermost atom lies at a depth of 0.0 Å for Ca, 0.2 Å for Bi and 2.5 Å for O", "note": "The lattice lengths are the unstrained crystal's, and the bare levels the strained film's.", "hse06_gap_eV": 0.92, "r2scan_rvv10_gap_without_spin_orbit_coupling_eV": 1.15, "spin_orbit_coupling_included": true, "bare_ionisation_energy_eV": 3.43, "bare_electron_affinity_eV": 2.51}, "fit": "4 cells of Ca₄Bi₂O(001) on 5 of Ba₂ZnN₂(001), with [100] along [2-10], in 85.9 Å² and 184 atoms; the film is strained by −1.8% and −1.8% in the plane and +1.1% along its normal", "values": {"valence_offset_eV": 1.31, "conduction_offset_eV": 1.05, "work_of_separation_J_per_m2": 0.71, "shortest_distance_across_A": 2.3, "interface_dipole_eV": 3.04, "alignment": "a broken gap (type III), with the lower conduction edge in Ba₂ZnN₂ and the higher valence edge in Ca₄Bi₂O"}, "standard_errors": {}, "definitions": {"valence_offset_eV": "The film's valence edge less the substrate's.", "conduction_offset_eV": "The film's conduction edge less the substrate's.", "work_of_separation_J_per_m2": "The energy to part the interface into two relaxed slabs, with the film still strained.", "shortest_distance_across_A": "The shortest distance between an atom of the substrate and one of the film.", "interface_dipole_eV": "How far joining raises the film's levels against the substrate's, from where a common vacuum level puts them."}, "search": ["the learned potential PET-MAD, with D3's dispersion, relaxed 32 placings, and has a work of separation of 0.72 J/m² for this one", "Ba₂ZnN₂ ends, before relaxing and in one cell of its face, in BaN, Zn at 2.0 Å", "Ca₄Bi₂O ends, before relaxing and in one cell of its face, in Ca, Bi at 0.4 Å, Ca₂O at 2.7 Å"], "other_endings": [], "bonding": "shortest distance across 2.30 Å (Ca–N, the film's atom first); contacts within 1.17 times their covalent radii and 0.7 Å of both atoms' shortest: Ca–N 3.5 per nm² at 2.30–2.34 Å, Bi–Ba 8.1 per nm² at 3.47–3.95 Å, Ca–Ba 1.2 per nm² at 3.56 Å", "structure": {"cell_A": [[4.146, 8.292, 0.0], [-8.292, 4.146, 0.0], [0.0, 0.0, 61.44]], "symbols": "Ba N Zn N Ba Ba N Zn N Ba Ba N Zn N Ba Ba N Zn N Ba Ba N Zn N Ba Ba N Zn N Ba Ba N Zn N Ba Ba N Zn N Ba Ba N Zn N Ba Ba N Zn N Ba Ba N Zn N Ba Ba N Zn N Ba Ba N Zn N Ba Ba N Zn N Ba Ba N Zn N Ba Ba N Zn N Ba Ba N Zn N Ba Ba N Zn N Ba Ba N Zn N Ba Ba N Zn N Ba Ca Bi Ca Ca O Bi Ca Ca Bi Ca Ca O Bi Ca Ca Bi Ca Ca O Bi Ca Ca Bi Ca Ca O Bi Ca Ca Bi Ca Ca O Bi Ca Ca Bi Ca Ca O Bi Ca Ca Bi Ca Ca O Bi Ca Ca Bi Ca Ca O Bi Ca Ca Bi Ca Ca O Bi Ca Ca Bi Ca Ca O Bi Ca Ca Bi Ca Ca O Bi Ca Ca Bi Ca Ca O Bi Ca", "substrate_atoms": 100, "positions_from_the_learned_potential_A": [[-4.14, 4.14, 6.58], [-2.06, 6.22, 6.97], [-2.07, 6.22, 8.78], [-2.08, 6.22, 10.59], [-0.0, 8.29, 10.74], [-2.07, 6.22, 13.17], [-0.0, 8.29, 13.35], [-4.15, 4.15, 15.18], [-4.15, 4.15, 17.0], [-2.07, 6.22, 17.18], [-4.15, 4.15, 19.63], [-2.07, 6.22, 19.81], [-2.07, 6.22, 21.63], [-2.07, 6.22, 23.46], [-0.0, 8.29, 23.64], [-2.03, 6.23, 26.08], [0.0, 8.26, 26.46], [-4.0, 4.29, 27.92], [-0.27, 8.97, 30.06], [-1.91, 6.65, 30.12], [-4.14, 8.29, 6.58], [-2.06, 10.36, 6.97], [-2.07, 10.36, 8.78], [-2.08, 10.37, 10.59], [-4.15, 4.14, 10.74], [-2.07, 10.36, 13.17], [-4.15, 4.15, 13.35], [-4.15, 8.29, 15.18], [-4.15, 8.29, 17.0], [-2.07, 10.36, 17.18], [-4.15, 8.29, 19.63], [-2.07, 10.36, 19.81], [-2.07, 10.36, 21.63], [-2.07, 10.36, 23.46], [-4.15, 4.15, 23.64], [-2.09, 10.39, 26.06], [-4.23, 4.01, 26.16], [-4.15, 8.33, 27.83], [-3.59, 4.78, 29.6], [-2.46, 10.59, 29.99], [-8.28, 4.14, 6.58], [-6.21, 6.22, 6.97], [-6.22, 6.22, 8.78], [-6.22, 6.22, 10.59], [-4.15, 8.29, 10.74], [-6.22, 6.22, 13.17], [-4.15, 8.29, 13.35], [0.0, 0.0, 15.18], [0.0, 0.0, 17.0], [-6.22, 6.22, 17.18], [-8.29, 4.15, 19.63], [-6.22, 6.22, 19.81], [-6.22, 6.22, 21.63], [-6.22, 6.22, 23.46], [-4.15, 8.29, 23.64], [-6.23, 6.19, 26.06], [-4.17, 8.14, 26.06], [3.92, 8.35, 28.22], [-4.14, 8.62, 29.59], [-5.64, 6.25, 30.18], [0.01, 4.14, 6.58], [2.08, 6.22, 6.97], [2.08, 6.22, 8.78], [2.07, 6.22, 10.59], [4.14, 8.29, 10.74], [2.07, 6.22, 13.17], [4.15, 8.29, 13.35], [-0.0, 4.15, 15.18], [-0.0, 4.15, 17.0], [2.07, 6.22, 17.18], [0.0, 4.15, 19.63], [2.07, 6.22, 19.81], [2.07, 6.22, 21.63], [2.07, 6.22, 23.46], [4.15, 8.29, 23.64], [2.04, 6.23, 26.07], [4.1, 8.26, 26.41], [0.16, 4.01, 28.21], [3.74, 8.25, 30.06], [2.02, 6.06, 30.02], [0.01, 8.29, 6.58], [-2.06, 2.07, 6.97], [-2.07, 2.07, 8.78], [-2.08, 2.08, 10.59], [-0.0, 4.14, 10.74], [-2.07, 2.07, 13.17], [-0.0, 4.15, 13.35], [-0.0, 8.29, 15.18], [-0.0, 8.29, 17.0], [-2.07, 2.07, 17.18], [0.0, 8.29, 19.63], [-2.07, 2.07, 19.81], [-2.07, 2.07, 21.63], [-2.07, 2.07, 23.46], [-0.0, 4.15, 23.64], [-2.07, 2.08, 26.05], [-0.02, 4.12, 26.4], [-0.07, 8.62, 28.25], [0.36, 3.91, 30.06], [-2.1, 2.4, 29.99], [3.25, 7.53, 54.86], [-6.07, 4.42, 54.7], [-2.97, 10.63, 52.29], [0.14, 1.3, 52.29], [3.25, 7.52, 52.36], [-6.07, 4.42, 49.95], [3.26, 7.52, 49.55], [-6.07, 4.41, 46.71], [3.26, 7.53, 46.31], [0.15, 1.31, 43.96], [-2.96, 10.63, 43.96], [-6.07, 4.42, 43.96], [3.26, 7.53, 41.62], [-6.07, 4.41, 41.22], [3.26, 7.52, 38.38], [-6.07, 4.42, 37.98], [-2.97, 10.62, 35.59], [0.17, 1.29, 35.69], [3.27, 7.52, 35.93], [-6.03, 4.4, 33.27], [-3.01, 5.38, 33.28], [1.18, 3.38, 54.86], [-4.0, 8.56, 54.7], [-5.04, 6.49, 52.29], [2.22, 5.45, 52.29], [1.18, 3.38, 52.36], [-4.0, 8.56, 49.95], [1.18, 3.38, 49.55], [-4.0, 8.56, 46.71], [1.19, 3.38, 46.31], [2.22, 5.45, 43.96], [-5.04, 6.49, 43.96], [-4.0, 8.56, 43.96], [1.18, 3.38, 41.62], [-4.0, 8.56, 41.22], [1.18, 3.38, 38.38], [-4.0, 8.56, 37.98], [-5.09, 6.54, 35.64], [2.26, 5.46, 35.61], [1.18, 3.39, 35.95], [-4.0, 8.58, 33.07], [-0.52, 9.33, 32.32], [-0.89, 9.6, 54.86], [-1.93, 2.34, 54.7], [1.18, 8.56, 52.29], [-4.0, 3.38, 52.29], [-0.89, 9.6, 52.36], [-1.93, 2.34, 49.95], [-0.89, 9.6, 49.55], [-1.93, 2.34, 46.71], [-0.89, 9.6, 46.31], [-4.0, 3.38, 43.96], [1.18, 8.56, 43.96], [-1.93, 2.34, 43.96], [-0.89, 9.6, 41.62], [-1.93, 2.34, 41.22], [-0.89, 9.6, 38.38], [-1.92, 2.34, 37.98], [1.2, 8.54, 35.71], [-4.05, 3.33, 35.74], [-0.89, 9.59, 35.95], [-1.97, 2.36, 33.45], [0.69, 3.6, 32.29], [-2.96, 5.45, 54.86], [0.14, 6.49, 54.7], [-0.89, 4.41, 52.29], [-1.93, 7.52, 52.29], [-2.96, 5.45, 52.36], [0.15, 6.49, 49.95], [-2.96, 5.45, 49.55], [0.15, 6.49, 46.71], [-2.96, 5.45, 46.31], [-1.93, 7.53, 43.96], [-0.89, 4.41, 43.96], [0.15, 6.49, 43.96], [-2.96, 5.45, 41.62], [0.15, 6.49, 41.22], [-2.96, 5.45, 38.38], [0.15, 6.49, 37.98], [-0.84, 4.41, 35.74], [-1.92, 7.59, 35.66], [-2.97, 5.46, 35.57], [0.17, 6.48, 33.32], [3.5, 7.99, 32.3]], "relaxed_positions_A": [[-4.14, 4.14, 6.58], [-2.06, 6.22, 6.97], [-2.07, 6.22, 8.78], [-2.08, 6.22, 10.59], [-0.0, 8.29, 10.74], [-2.07, 6.22, 13.17], [0.0, 8.29, 13.35], [-4.15, 4.15, 15.18], [-4.15, 4.15, 17.0], [-2.07, 6.22, 17.18], [-4.15, 4.15, 19.63], [-2.07, 6.22, 19.81], [-2.07, 6.22, 21.63], [-2.07, 6.22, 23.46], [0.0, 8.29, 23.64], [-2.04, 6.23, 26.14], [0.0, 8.29, 26.46], [-4.03, 4.26, 27.92], [-0.25, 8.91, 30.07], [-2.0, 6.73, 30.19], [-4.14, 8.29, 6.58], [-2.06, 10.36, 6.97], [-2.07, 10.36, 8.78], [-2.08, 10.37, 10.59], [-4.15, 4.14, 10.74], [-2.07, 10.36, 13.17], [-4.15, 4.15, 13.35], [-4.15, 8.29, 15.18], [-4.15, 8.29, 17.0], [-2.07, 10.36, 17.18], [-4.15, 8.29, 19.63], [-2.07, 10.36, 19.81], [-2.07, 10.36, 21.63], [-2.07, 10.36, 23.46], [-4.15, 4.15, 23.64], [-2.09, 10.39, 26.08], [-4.23, 4.03, 26.14], [-4.15, 8.34, 27.85], [-3.57, 4.74, 29.57], [-2.44, 10.59, 30.03], [-8.28, 4.14, 6.58], [-6.21, 6.22, 6.97], [-6.22, 6.22, 8.78], [-6.22, 6.22, 10.59], [-4.15, 8.29, 10.74], [-6.22, 6.22, 13.17], [-4.15, 8.29, 13.35], [0.0, 0.0, 15.18], [0.0, 0.0, 17.0], [-6.22, 6.22, 17.18], [-8.29, 4.15, 19.63], [-6.22, 6.22, 19.81], [-6.22, 6.22, 21.63], [-6.22, 6.22, 23.46], [-4.15, 8.29, 23.64], [-6.23, 6.2, 26.09], [-4.2, 8.18, 26.07], [3.93, 8.32, 28.23], [-4.08, 8.56, 29.61], [-5.64, 6.24, 30.19], [0.01, 4.14, 6.58], [2.08, 6.22, 6.97], [2.08, 6.22, 8.78], [2.07, 6.22, 10.59], [4.14, 8.29, 10.74], [2.07, 6.22, 13.17], [4.15, 8.29, 13.35], [0.0, 4.15, 15.18], [0.0, 4.15, 17.0], [2.07, 6.22, 17.18], [0.0, 4.15, 19.63], [2.07, 6.22, 19.81], [2.07, 6.22, 21.63], [2.07, 6.22, 23.46], [4.15, 8.29, 23.64], [2.04, 6.23, 26.09], [4.1, 8.27, 26.42], [0.18, 4.01, 28.24], [3.74, 8.2, 30.06], [2.0, 6.05, 30.08], [0.01, 8.29, 6.58], [-2.06, 2.07, 6.97], [-2.07, 2.07, 8.78], [-2.08, 2.08, 10.59], [-0.0, 4.14, 10.74], [-2.07, 2.07, 13.17], [0.0, 4.15, 13.35], [0.0, 8.29, 15.18], [0.0, 8.29, 17.0], [-2.07, 2.07, 17.18], [0.0, 8.29, 19.63], [-2.07, 2.07, 19.81], [-2.07, 2.07, 21.63], [-2.07, 2.07, 23.46], [0.0, 4.15, 23.64], [-2.08, 2.08, 26.07], [-0.02, 4.13, 26.43], [-0.06, 8.59, 28.26], [0.42, 3.84, 30.06], [-2.08, 2.4, 30.0], [3.26, 7.53, 54.9], [-6.07, 4.42, 54.74], [-2.96, 10.63, 52.33], [0.15, 1.31, 52.33], [3.26, 7.53, 52.4], [-6.07, 4.42, 49.99], [3.26, 7.53, 49.59], [-6.06, 4.42, 46.75], [3.26, 7.53, 46.35], [0.15, 1.31, 44.01], [-2.96, 10.63, 44.01], [-6.07, 4.42, 44.01], [3.26, 7.53, 41.66], [-6.07, 4.42, 41.26], [3.26, 7.52, 38.42], [-6.06, 4.42, 38.03], [-2.97, 10.63, 35.63], [0.17, 1.29, 35.73], [3.28, 7.52, 35.96], [-6.01, 4.4, 33.29], [-3.0, 5.38, 33.33], [1.19, 3.38, 54.9], [-4.0, 8.56, 54.74], [-5.03, 6.49, 52.33], [2.22, 5.45, 52.33], [1.19, 3.38, 52.4], [-3.99, 8.56, 49.99], [1.19, 3.38, 49.59], [-3.99, 8.56, 46.75], [1.19, 3.38, 46.35], [2.23, 5.45, 44.01], [-5.03, 6.49, 44.01], [-3.99, 8.56, 44.01], [1.19, 3.38, 41.66], [-3.99, 8.56, 41.26], [1.19, 3.38, 38.42], [-3.99, 8.56, 38.03], [-5.08, 6.53, 35.69], [2.26, 5.46, 35.65], [1.19, 3.39, 35.97], [-4.0, 8.59, 33.06], [-0.49, 9.31, 32.37], [-0.89, 9.6, 54.9], [-1.92, 2.35, 54.74], [1.19, 8.56, 52.33], [-3.99, 3.38, 52.33], [-0.89, 9.6, 52.4], [-1.92, 2.34, 49.99], [-0.88, 9.6, 49.59], [-1.92, 2.34, 46.75], [-0.88, 9.6, 46.35], [-3.99, 3.38, 44.01], [1.19, 8.56, 44.01], [-1.92, 2.34, 44.01], [-0.88, 9.6, 41.66], [-1.92, 2.34, 41.26], [-0.88, 9.6, 38.42], [-1.92, 2.35, 38.03], [1.21, 8.54, 35.75], [-4.04, 3.33, 35.77], [-0.89, 9.59, 35.97], [-1.96, 2.36, 33.46], [0.71, 3.58, 32.35], [-2.96, 5.45, 54.9], [0.15, 6.49, 54.74], [-0.89, 4.42, 52.33], [-1.92, 7.52, 52.33], [-2.96, 5.45, 52.4], [0.15, 6.49, 49.99], [-2.96, 5.45, 49.59], [0.15, 6.49, 46.75], [-2.95, 5.45, 46.35], [-1.92, 7.53, 44.01], [-0.88, 4.42, 44.01], [0.15, 6.49, 44.01], [-2.96, 5.45, 41.66], [0.15, 6.49, 41.26], [-2.96, 5.45, 38.42], [0.16, 6.49, 38.03], [-0.83, 4.41, 35.78], [-1.91, 7.58, 35.7], [-2.97, 5.46, 35.59], [0.19, 6.47, 33.35], [3.52, 7.99, 32.35]], "largest_force_eV_per_A": 0.025}, "notes_on_the_results": {"warnings": ["The slab of Ba₂ZnN₂ carries a field, by which its levels are put 0.18 eV lower at the interface than in its middle. The values are less sure for that.", "Alone, the slab of Ba₂ZnN₂ has states deep in its gap, as a face that isn't fully reconstructed does. Its bare levels, the dipole and the work may therefore be far from a real surface's, and so may the line-up where the crystals hardly bond.", "The slab of Ca₄Bi₂O carries a field, by which its levels are put 0.20 eV higher at the interface than in its middle. The values are less sure for that.", "The gap is broken only by edges that were corrected afterwards, with no charge allowed to follow.", "The crystals have begun to react or mix, and the values include that. These atoms have lost at least half of their shortest bonds to their own crystal, and are bonded to the other: 3 Ca of Ca₄Bi₂O (from O to N)."]}, "run_times": ["structure search with the learned potential PET-MAD and D3 (184 atoms): 266 s on 16 vCPUs (AMD EPYC).", "r²SCAN+rVV10 potentials and edges of a bulk crystal in our DFT code, 2 runs (5 to 7 atoms): 5 to 9 s each on 16 vCPUs (AMD EPYC, Intel Xeon).", "HSE06 band edges of a bulk crystal in our DFT code, 2 runs (5 to 7 atoms): 7 to 9 s each on 16 vCPUs (AMD EPYC, Intel Xeon).", "r²SCAN+rVV10 relaxation of a slab in our DFT code, 2 runs (100 to 184 atoms): 598 to 5,177 s each on 16 vCPUs (AMD EPYC).", "r²SCAN+rVV10 single point of a slab in our DFT code, 2 runs (100 to 184 atoms): 153 to 1,401 s each on 16 vCPUs (AMD EPYC).", "r²SCAN+rVV10 relaxation of a slab in our DFT code (84 atoms): 63 s on 16 vCPUs (AMD EPYC).", "r²SCAN+rVV10 single point of a slab in our DFT code (84 atoms): 33 s on 16 vCPUs (AMD EPYC)."]}